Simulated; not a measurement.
{"material": "F-43m InP(111)B on R-3m GaGeTe(0001)", "family": "junctions of semiconductors and insulators", "design": {"substrate": "GaGeTe", "film": "InP", "fit": 1}, "method": "One abrupt interface between two stoichiometric slabs in vacuum, at 0 K, with the film strained to the substrate. Each crystal was relaxed beforehand in r²SCAN+rVV10 in VASP. The learned potential PET-MAD ranked its faces and endings, and with D3 chose the arrangement, and but for a ferromagnet set the film's thinning and inner displacements and each slab's far face, which DFT holds as they are. r²SCAN+rVV10 in our DFT code (PAW, 480 eV, dipole correction) relaxed up to 6 Å on each side of the interface, and the same atoms of each slab alone, for up to three pairs of endings. The values are those of the pair with the highest work of separation less what its two cuts cost in the potential. Band edges are those of the unstrained bulk crystals in HSE06, plus any spin–orbit shift from r²SCAN in VASP, lined up by the atoms' potentials in each slab's middle, and followed to the interface along any field there.", "check_against_measurements": {"summary": "The valence offsets were compared with published measurements on 103 pairs, whatever face was measured, and the conduction offsets on 40, many of them derived from measured gaps. They were 0.91 and 0.93 eV off (root mean square). Half of the valence offsets were within 0.38 eV, but 19 missed by over 1 eV, and the worst by 3.9 eV. Sorted afterwards, those with a face that is said to be made neutral by a partly filled plane, or with a warning of a field, did no better than predicting no change, and those with a gap of over 6 eV were about 1.2 eV off. The work and the dipole are unchecked. About a fifth of the library was added after this comparison: most of its magnets, ordered alloys and semimetals, every crystal of over 24 atoms, and those with Pr, Nd or a noble gas.", "properties": {"valence offset": {"bar": "missed, with a mean error in a change of 0.92 eV, against a bar of 0.35 and 1.76 for predicting no change", "least_change_taken_as_resolved": "0.95 eV"}, "conduction offset": {"bar": "missed, with a mean error in a change of 0.70 eV, against a bar of 0.35 and 1.42 for predicting no change", "least_change_taken_as_resolved": "0.95 eV"}}}, "known_limit": "Our DFT code often warns that a k-mesh, which is shifted off Γ, lacks the crystal's symmetry. For 107 bulk crystals with that warning, the HSE06 gaps were within 0.1 eV of VASP's. Its effect on the slabs is untested.", "warnings": ["Spin–orbit coupling may close or invert GaGeTe's gap, which these edges don't allow for, so they may be out by a few tenths of an eV.", "Nothing tests whether the two crystals would react, or whether this interface could be grown. Other faces, endings or oxygen contents can give very different values."], "caution": "Some of these results are doubtful; see the notes after them.", "substrate": {"formula": "GaGeTe", "space_group": "R-3m", "lattice_lengths_A": [4.054, 4.054, 35.182], "face": "(0001)", "cells_in_the_ending": 1, "outer_planes_before_relaxing": "Te, Ga at 1.3 Å", "hse06_gap_eV": 0.8, "spin_orbit_coupling_included": true, "bare_ionisation_energy_eV": 4.62, "bare_electron_affinity_eV": 3.82}, "film": {"formula": "InP", "space_group": "F-43m", "lattice_lengths_A": [5.886, 5.886, 5.886], "face": "(111)B", "cells_in_the_ending": 4, "outer_planes_before_relaxing": "P₃, In₄ at 0.8 Å", "hse06_gap_eV": 1.38, "spin_orbit_coupling_included": true, "bare_ionisation_energy_eV": 6.34, "bare_electron_affinity_eV": 4.96}, "fit": "4 cells of InP(111)B on 4 of GaGeTe(0001), with [1-10] along [1-210], in 56.9 Å² and 104 atoms; the film is strained by −2.6% and −2.6% in the plane and +1.7% along its normal", "values": {"valence_offset_eV": -0.65, "conduction_offset_eV": -0.07, "work_of_separation_J_per_m2": 0.28, "shortest_distance_across_A": 3.82, "interface_dipole_eV": 1.07, "alignment": "between types I and II, as the two conduction edges are nearly level"}, "standard_errors": {}, "definitions": {"valence_offset_eV": "The film's valence edge less the substrate's.", "conduction_offset_eV": "The film's conduction edge less the substrate's.", "work_of_separation_J_per_m2": "The energy to part the interface into two relaxed slabs, with the film still strained.", "shortest_distance_across_A": "The shortest distance between an atom of the substrate and one of the film.", "interface_dipole_eV": "How far joining raises the film's levels against the substrate's, from where a common vacuum level puts them."}, "search": ["the learned potential PET-MAD, with D3's dispersion, relaxed 32 placings, and has a work of separation of 0.26 J/m² for this one", "GaGeTe ends, before relaxing and in one cell of its face, in Te, Ga at 1.3 Å", "InP(111)B is made neutral by a partly filled outer plane, and ends, before relaxing and in 4 cells of its face, in P₃, In₄ at 0.8 Å"], "other_endings": [], "bonding": "shortest distance across 3.82 Å (P–Te, the film's atom first); contacts within 1.17 times their covalent radii and 0.7 Å of both atoms' shortest: none", "structure": {"cell_A": [[8.108, 0.0, 0.0], [-4.054, 7.022, 0.0], [0.0, 0.0, 60.48]], "symbols": "Te Ga Ge Ge Ga Te Te Ga Ge Ge Ga Te Te Ga Ge Ge Ga Te Te Ga Ge Ge Ga Te Te Ga Ge Ge Ga Te Te Ga Ge Ge Ga Te Te Ga Ge Ge Ga Te Te Ga Ge Ge Ga Te P In In In In P P P P In In In In P P P P In In In In P P P P In In In In P P P P In In In In P P P P In In In In P P P P In In In In P P P", "substrate_atoms": 48, "positions_from_the_learned_potential_A": [[0.01, 0.0, 6.84], [2.03, 1.17, 8.1], [2.03, 1.17, 10.52], [0.0, 2.34, 11.33], [-0.0, 2.34, 13.76], [2.03, 3.51, 15.02], [0.0, 2.34, 18.58], [-2.03, 3.51, 19.84], [2.03, 3.51, 22.27], [2.03, 1.17, 23.07], [2.02, 1.17, 25.5], [-0.01, 2.32, 26.76], [-2.02, 3.51, 6.84], [0.01, 4.68, 8.1], [0.0, 4.68, 10.52], [-2.03, 5.85, 11.33], [-2.03, 5.85, 13.76], [-0.0, 7.02, 15.02], [-2.03, 5.85, 18.58], [-4.05, 7.02, 19.84], [-0.0, 7.02, 22.27], [-0.0, 4.68, 23.1], [-0.01, 4.68, 25.54], [-2.05, 5.86, 26.76], [4.06, 0.0, 6.84], [6.09, 1.17, 8.1], [6.08, 1.17, 10.52], [4.05, 2.34, 11.33], [4.05, 2.34, 13.76], [6.08, 3.51, 15.02], [4.05, 2.34, 18.58], [2.03, 3.51, 19.84], [6.08, 3.51, 22.27], [6.08, 1.17, 23.07], [6.08, 1.17, 25.5], [4.05, 2.34, 26.73], [2.03, 3.51, 6.84], [4.06, 4.68, 8.1], [4.05, 4.68, 10.52], [2.03, 5.85, 11.33], [2.03, 5.85, 13.76], [4.05, 7.02, 15.02], [2.03, 5.85, 18.58], [-0.0, 7.02, 19.84], [4.05, 7.02, 22.27], [4.05, 4.68, 23.07], [4.05, 4.68, 25.5], [2.04, 5.86, 26.75], [-2.02, 3.51, 53.64], [4.37, 2.52, 51.83], [-0.3, 2.5, 51.84], [-2.03, 5.48, 51.8], [2.02, 5.84, 51.22], [0.11, 0.05, 51.0], [3.94, 0.05, 51.0], [2.03, 3.38, 50.99], [6.09, 3.48, 50.28], [4.03, 0.01, 48.33], [0.02, 0.01, 48.33], [6.08, 3.5, 47.91], [2.02, 3.47, 48.33], [4.05, 4.67, 47.31], [-0.0, 4.67, 47.31], [2.03, 1.16, 47.31], [6.08, 1.16, 47.31], [-0.0, 4.67, 44.77], [4.05, 4.67, 44.77], [6.08, 1.16, 44.77], [2.03, 1.16, 44.77], [4.05, 2.33, 43.86], [-0.0, 2.33, 43.86], [-2.03, 5.84, 43.86], [2.03, 5.84, 43.86], [-0.0, 2.33, 41.32], [4.05, 2.33, 41.32], [2.03, 5.84, 41.32], [-2.03, 5.84, 41.32], [-0.0, 7.01, 40.4], [4.05, 7.01, 40.4], [6.08, 3.5, 40.4], [2.03, 3.5, 40.4], [4.05, 7.01, 37.86], [-0.0, 7.01, 37.86], [2.03, 3.5, 37.86], [6.08, 3.5, 37.86], [-0.0, 4.67, 36.94], [4.05, 4.67, 36.94], [6.08, 1.16, 36.94], [2.03, 1.16, 36.94], [4.04, 4.67, 34.41], [-0.01, 4.68, 34.41], [2.03, 1.17, 34.41], [6.06, 1.18, 34.4], [-0.01, 2.32, 33.48], [4.04, 2.34, 33.51], [2.03, 5.86, 33.48], [-2.05, 5.86, 33.48], [4.04, 2.35, 30.97], [-0.02, 2.72, 30.97], [-1.7, 5.66, 30.97], [1.68, 5.66, 30.97], [4.04, 0.07, 29.82], [2.06, 3.48, 29.82], [6.01, 3.48, 29.82]], "relaxed_positions_A": [[0.01, 0.0, 6.84], [2.03, 1.17, 8.1], [2.03, 1.17, 10.52], [0.0, 2.34, 11.33], [0.0, 2.34, 13.76], [2.03, 3.51, 15.02], [0.0, 2.34, 18.58], [-2.03, 3.51, 19.84], [2.03, 3.51, 22.27], [2.03, 1.17, 23.06], [2.01, 1.18, 25.49], [-0.01, 2.33, 26.75], [-2.02, 3.51, 6.84], [0.01, 4.68, 8.1], [0.0, 4.68, 10.52], [-2.03, 5.85, 11.33], [-2.03, 5.85, 13.76], [0.0, 7.02, 15.02], [-2.03, 5.85, 18.58], [-4.05, 7.02, 19.84], [0.0, 7.02, 22.27], [-0.0, 4.68, 23.08], [-0.02, 4.69, 25.54], [-2.06, 5.87, 26.75], [4.06, 0.0, 6.84], [6.09, 1.17, 8.1], [6.08, 1.17, 10.52], [4.05, 2.34, 11.33], [4.05, 2.34, 13.76], [6.08, 3.51, 15.02], [4.05, 2.34, 18.58], [2.03, 3.51, 19.84], [6.08, 3.51, 22.27], [6.08, 1.17, 23.06], [6.07, 1.18, 25.49], [4.04, 2.35, 26.73], [2.03, 3.51, 6.84], [4.06, 4.68, 8.1], [4.05, 4.68, 10.52], [2.03, 5.85, 11.33], [2.03, 5.85, 13.76], [4.05, 7.02, 15.02], [2.03, 5.85, 18.58], [0.0, 7.02, 19.84], [4.05, 7.02, 22.27], [4.05, 4.68, 23.06], [4.04, 4.69, 25.49], [2.03, 5.87, 26.75], [-2.02, 3.51, 53.64], [4.36, 2.52, 51.83], [-0.3, 2.51, 51.83], [-2.03, 5.48, 51.8], [2.02, 5.84, 51.22], [0.11, 0.06, 50.99], [3.94, 0.06, 51.0], [2.03, 3.38, 50.99], [6.09, 3.49, 50.28], [4.03, 0.01, 48.33], [0.02, 0.01, 48.32], [6.08, 3.51, 47.9], [2.02, 3.48, 48.32], [4.05, 4.68, 47.31], [-0.01, 4.68, 47.31], [2.02, 1.17, 47.31], [6.08, 1.17, 47.31], [-0.01, 4.68, 44.77], [4.05, 4.68, 44.77], [6.08, 1.17, 44.77], [2.02, 1.17, 44.77], [4.05, 2.34, 43.86], [-0.01, 2.34, 43.86], [-2.03, 5.85, 43.86], [2.02, 5.85, 43.86], [-0.01, 2.34, 41.31], [4.05, 2.34, 41.31], [2.02, 5.85, 41.31], [-2.03, 5.85, 41.31], [-0.01, 7.02, 40.4], [4.05, 7.02, 40.4], [6.08, 3.51, 40.4], [2.02, 3.51, 40.4], [4.05, 7.02, 37.86], [-0.01, 7.02, 37.86], [2.02, 3.51, 37.86], [6.08, 3.51, 37.86], [-0.01, 4.68, 36.94], [4.05, 4.68, 36.94], [6.08, 1.17, 36.94], [2.02, 1.17, 36.94], [4.04, 4.66, 34.4], [-0.02, 4.68, 34.39], [2.03, 1.18, 34.4], [6.05, 1.18, 34.4], [-0.01, 2.31, 33.47], [4.04, 2.34, 33.5], [2.04, 5.86, 33.47], [-2.07, 5.87, 33.48], [4.04, 2.34, 30.96], [-0.02, 2.73, 30.95], [-1.71, 5.66, 30.96], [1.67, 5.66, 30.95], [4.03, 0.08, 29.82], [2.08, 3.47, 29.81], [5.99, 3.48, 29.81]], "largest_force_eV_per_A": 0.016}, "notes_on_the_results": {"warnings": ["Alone, the slab of InP has states deep in its gap, as a face that isn't fully reconstructed does. Its bare levels, the dipole and the work may therefore be far from a real surface's.", "The joined cell has next to no gap in r²SCAN, so the offsets depend on how the states there are filled."]}, "run_times": ["structure search with the learned potential PET-MAD and D3 (104 atoms): 142 s on 16 vCPUs (AMD EPYC).", "r²SCAN+rVV10 potentials and edges of a bulk crystal in our DFT code, 2 runs (2 to 6 atoms): 5 to 13 s each on 16 vCPUs (AMD EPYC, Intel Xeon).", "HSE06 band edges of a bulk crystal in our DFT code, 2 runs (2 to 6 atoms): 15 to 19 s each on 16 vCPUs (AMD EPYC, Intel Xeon).", "r²SCAN+rVV10 relaxation of a slab in our DFT code, 3 runs (48 to 104 atoms): 34 to 96 s each on 16 vCPUs (AMD EPYC).", "r²SCAN+rVV10 single point of a slab in our DFT code, 3 runs (48 to 104 atoms): 39 to 149 s each on 16 vCPUs (AMD EPYC, Intel Xeon)."]}